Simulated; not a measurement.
{"series": "On bare amorphous Al₂O₃, MF₄ hands one F to one Al atom, while the rest of it bonds to an O atom", "what_changes": "the central atom M", "about": "These values are gathered from the members' own records, and the series may have further members that aren't given here. A pair of members is compared in the methods that have both. The methods disagree on it if two put it in opposite orders, each by more than any stated margin, and it's otherwise too close to tell if one is within that margin. Signs are counted likewise. A percentage is null where the mean size is within the margin. Agreement between methods doesn't show that they're right.", "quantities": [{"quantity": "the barrier from the lowest earlier minimum on the surface to the saddle, in eV", "methods_and_checks": ["A model of a step in thermal atomic layer etching. Materials and reagents are varied systematically, so this pair needn't be a known or workable etch. A star marks what is bound to the surface. Each gas is the one written molecule, though some would condense or form dimers, as those of Al and Ga do strongly. Plane-wave PAW DFT on slabs in the DFT code, with no zero-point terms. A learned potential proposed the structures, r²SCAN+rVV10 converged them, and any other method is a single point on those. This sort of step hasn't been checked against measurements on surfaces. RPBE has no dispersion term, so can put a state that dispersion binds, as it does a large adsorbed molecule, far too high. The methods' agreement is therefore also counted without it. A search with twice the effort and another seed led DFT to a highest saddle or a product over 0.1 eV lower in 8 of 28 repeated cases (by up to 1.19 eV), and to another sort of outcome in 3. On bare oxides alone, it found a lower one in 4 of 7. Products in which the halogen has also taken the site of one of the surface's O weren't sought, so the series leave out the few that turned up. "], "members": [{"member": "C", "note": "O* + CF₄ → O–CF₃* + F*. C goes to a bridging O of the same Al atom. Its own record lists a doubt.", "r²SCAN+rVV10": 1.47, "HSE06-D3(BJ)": 1.78, "rev-vdW-DF2": 1.33, "RPBE": 1.48, "ωB97M-V": 1.8}, {"member": "S", "note": "O* + SF₄ → O–SF₃* + F*. S goes to a bridging O of the same Al atom. A path with no barrier was found."}, {"member": "Si", "note": "O* + SiF₄ → O–SiF₃* + F*. Si goes to a bridging O of the same Al atom. The Si–O bond forms before the path's start. DFT relaxed the hovering gas straight into that adduct. Its path's highest saddle is another motion's."}, {"member": "Ti", "note": "O* + TiF₄ → O–TiF₃* + F*. Ti goes to a bridging O of the same Al atom. The Ti–O bond is already made at the path's start, and its forming may have a barrier. Its own record lists a doubt. ", "r²SCAN+rVV10": 0.35, "HSE06-D3(BJ)": 0.28, "rev-vdW-DF2": 0.29, "RPBE": 0.23, "ωB97M-V": 0.33}], "agreement": {"margin": 0.03, "all methods but RPBE": {"on_each_member's_sign": {"agree": 2, "disagree": 0}, "on_each_pair's_order": {"agree": 1, "disagree": 0}}, "all methods": {"on_each_member's_sign": {"agree": 2, "disagree": 0}, "on_each_pair's_order": {"agree": 1, "disagree": 0}}, "HSE06-D3(BJ) against r²SCAN+rVV10": {"on_each_member's_sign": {"agree": 2, "disagree": 0}, "on_each_pair's_order": {"agree": 1, "disagree": 0}, "mean_difference": 0.12, "mean_absolute_difference_as_percent_of_the_mean_size": 20.9, "mean_absolute_difference_in_changes_between_members_as_percent_of_their_mean_size": 33.9}, "rev-vdW-DF2 against r²SCAN+rVV10": {"on_each_member's_sign": {"agree": 2, "disagree": 0}, "on_each_pair's_order": {"agree": 1, "disagree": 0}, "mean_difference": -0.1, "mean_absolute_difference_as_percent_of_the_mean_size": 11.0, "mean_absolute_difference_in_changes_between_members_as_percent_of_their_mean_size": 7.1}, "ωB97M-V against r²SCAN+rVV10": {"on_each_member's_sign": {"agree": 2, "disagree": 0}, "on_each_pair's_order": {"agree": 1, "disagree": 0}, "mean_difference": 0.155, "mean_absolute_difference_as_percent_of_the_mean_size": 19.2, "mean_absolute_difference_in_changes_between_members_as_percent_of_their_mean_size": 31.2}, "RPBE against r²SCAN+rVV10": {"on_each_member's_sign": {"agree": 2, "disagree": 0}, "on_each_pair's_order": {"agree": 1, "disagree": 0}, "mean_difference": -0.055, "mean_absolute_difference_as_percent_of_the_mean_size": 7.1, "mean_absolute_difference_in_changes_between_members_as_percent_of_their_mean_size": 11.6}}}, {"quantity": "the largest rise on the whole way from the reactants to the products, any desorption included, in eV", "methods_and_checks": ["A model of a step in thermal atomic layer etching. Materials and reagents are varied systematically, so this pair needn't be a known or workable etch. A star marks what is bound to the surface. Each gas is the one written molecule, though some would condense or form dimers, as those of Al and Ga do strongly. Plane-wave PAW DFT on slabs in the DFT code, with no zero-point terms. A learned potential proposed the structures, r²SCAN+rVV10 converged them, and any other method is a single point on those. This sort of step hasn't been checked against measurements on surfaces. RPBE has no dispersion term, so can put a state that dispersion binds, as it does a large adsorbed molecule, far too high. The methods' agreement is therefore also counted without it. A search with twice the effort and another seed led DFT to a highest saddle or a product over 0.1 eV lower in 8 of 28 repeated cases (by up to 1.19 eV), and to another sort of outcome in 3. On bare oxides alone, it found a lower one in 4 of 7. Products in which the halogen has also taken the site of one of the surface's O weren't sought, so the series leave out the few that turned up. "], "members": [{"member": "C", "note": "O* + CF₄ → O–CF₃* + F*. C goes to a bridging O of the same Al atom. Its own record lists a doubt.", "r²SCAN+rVV10": 1.47, "HSE06-D3(BJ)": 1.78, "rev-vdW-DF2": 1.33, "RPBE": 1.58, "ωB97M-V": 1.8}, {"member": "S", "note": "O* + SF₄ → O–SF₃* + F*. S goes to a bridging O of the same Al atom. A path with no barrier was found. The rise from the adsorbed complex is unknown."}, {"member": "Si", "note": "O* + SiF₄ → O–SiF₃* + F*. Si goes to a bridging O of the same Al atom. The Si–O bond forms before the path's start. DFT relaxed the hovering gas straight into that adduct. Its path's highest saddle is another motion's."}, {"member": "Ti", "note": "O* + TiF₄ → O–TiF₃* + F*. Ti goes to a bridging O of the same Al atom. The Ti–O bond is already made at the path's start, and its forming may have a barrier. Its own record lists a doubt. ", "r²SCAN+rVV10": 0.35, "HSE06-D3(BJ)": 0.28, "rev-vdW-DF2": 0.29, "RPBE": 0.23, "ωB97M-V": 0.33}], "agreement": {"margin": 0.03, "all methods but RPBE": {"on_each_member's_sign": {"agree": 2, "disagree": 0}, "on_each_pair's_order": {"agree": 1, "disagree": 0}}, "all methods": {"on_each_member's_sign": {"agree": 2, "disagree": 0}, "on_each_pair's_order": {"agree": 1, "disagree": 0}}, "HSE06-D3(BJ) against r²SCAN+rVV10": {"on_each_member's_sign": {"agree": 2, "disagree": 0}, "on_each_pair's_order": {"agree": 1, "disagree": 0}, "mean_difference": 0.12, "mean_absolute_difference_as_percent_of_the_mean_size": 20.9, "mean_absolute_difference_in_changes_between_members_as_percent_of_their_mean_size": 33.9}, "rev-vdW-DF2 against r²SCAN+rVV10": {"on_each_member's_sign": {"agree": 2, "disagree": 0}, "on_each_pair's_order": {"agree": 1, "disagree": 0}, "mean_difference": -0.1, "mean_absolute_difference_as_percent_of_the_mean_size": 11.0, "mean_absolute_difference_in_changes_between_members_as_percent_of_their_mean_size": 7.1}, "ωB97M-V against r²SCAN+rVV10": {"on_each_member's_sign": {"agree": 2, "disagree": 0}, "on_each_pair's_order": {"agree": 1, "disagree": 0}, "mean_difference": 0.155, "mean_absolute_difference_as_percent_of_the_mean_size": 19.2, "mean_absolute_difference_in_changes_between_members_as_percent_of_their_mean_size": 31.2}, "RPBE against r²SCAN+rVV10": {"on_each_member's_sign": {"agree": 2, "disagree": 0}, "on_each_pair's_order": {"agree": 1, "disagree": 0}, "mean_difference": -0.005, "mean_absolute_difference_as_percent_of_the_mean_size": 12.6, "mean_absolute_difference_in_changes_between_members_as_percent_of_their_mean_size": 20.5}}}, {"quantity": "the saddle's energy from the gas, in eV", "methods_and_checks": ["A model of a step in thermal atomic layer etching. Materials and reagents are varied systematically, so this pair needn't be a known or workable etch. A star marks what is bound to the surface. Each gas is the one written molecule, though some would condense or form dimers, as those of Al and Ga do strongly. Plane-wave PAW DFT on slabs in the DFT code, with no zero-point terms. A learned potential proposed the structures, r²SCAN+rVV10 converged them, and any other method is a single point on those. This sort of step hasn't been checked against measurements on surfaces. RPBE has no dispersion term, so can put a state that dispersion binds, as it does a large adsorbed molecule, far too high. The methods' agreement is therefore also counted without it. A search with twice the effort and another seed led DFT to a highest saddle or a product over 0.1 eV lower in 8 of 28 repeated cases (by up to 1.19 eV), and to another sort of outcome in 3. On bare oxides alone, it found a lower one in 4 of 7. Products in which the halogen has also taken the site of one of the surface's O weren't sought, so the series leave out the few that turned up. "], "members": [{"member": "C", "note": "O* + CF₄ → O–CF₃* + F*. C goes to a bridging O of the same Al atom. Its own record lists a doubt.", "r²SCAN+rVV10": 1.15, "HSE06-D3(BJ)": 1.57, "rev-vdW-DF2": 1.12, "RPBE": 1.58, "ωB97M-V": 1.51}, {"member": "S", "note": "O* + SF₄ → O–SF₃* + F*. S goes to a bridging O of the same Al atom. A path with no barrier was found."}, {"member": "Si", "note": "O* + SiF₄ → O–SiF₃* + F*. Si goes to a bridging O of the same Al atom. The Si–O bond forms before the path's start. DFT relaxed the hovering gas straight into that adduct. Its path's highest saddle is another motion's."}, {"member": "Ti", "note": "O* + TiF₄ → O–TiF₃* + F*. Ti goes to a bridging O of the same Al atom. The Ti–O bond is already made at the path's start, and its forming may have a barrier. Its own record lists a doubt. ", "r²SCAN+rVV10": -2.44, "HSE06-D3(BJ)": -2.37, "rev-vdW-DF2": -2.05, "RPBE": -1.17, "ωB97M-V": -2.29}], "agreement": {"margin": 0.03, "all methods but RPBE": {"on_each_member's_sign": {"agree": 2, "disagree": 0}, "on_each_pair's_order": {"agree": 1, "disagree": 0}}, "all methods": {"on_each_member's_sign": {"agree": 2, "disagree": 0}, "on_each_pair's_order": {"agree": 1, "disagree": 0}}, "HSE06-D3(BJ) against r²SCAN+rVV10": {"on_each_member's_sign": {"agree": 2, "disagree": 0}, "on_each_pair's_order": {"agree": 1, "disagree": 0}, "mean_difference": 0.245, "mean_absolute_difference_as_percent_of_the_mean_size": 13.6, "mean_absolute_difference_in_changes_between_members_as_percent_of_their_mean_size": 9.7}, "rev-vdW-DF2 against r²SCAN+rVV10": {"on_each_member's_sign": {"agree": 2, "disagree": 0}, "on_each_pair's_order": {"agree": 1, "disagree": 0}, "mean_difference": 0.18, "mean_absolute_difference_as_percent_of_the_mean_size": 11.7, "mean_absolute_difference_in_changes_between_members_as_percent_of_their_mean_size": 11.7}, "ωB97M-V against r²SCAN+rVV10": {"on_each_member's_sign": {"agree": 2, "disagree": 0}, "on_each_pair's_order": {"agree": 1, "disagree": 0}, "mean_difference": 0.255, "mean_absolute_difference_as_percent_of_the_mean_size": 14.2, "mean_absolute_difference_in_changes_between_members_as_percent_of_their_mean_size": 5.8}, "RPBE against r²SCAN+rVV10": {"on_each_member's_sign": {"agree": 2, "disagree": 0}, "on_each_pair's_order": {"agree": 1, "disagree": 0}, "mean_difference": 0.85, "mean_absolute_difference_as_percent_of_the_mean_size": 47.4, "mean_absolute_difference_in_changes_between_members_as_percent_of_their_mean_size": 23.4}}}, {"quantity": "the adsorption energy, in eV", "methods_and_checks": ["A model of a step in thermal atomic layer etching. Materials and reagents are varied systematically, so this pair needn't be a known or workable etch. A star marks what is bound to the surface. Each gas is the one written molecule, though some would condense or form dimers, as those of Al and Ga do strongly. Plane-wave PAW DFT on slabs in the DFT code, with no zero-point terms. A learned potential proposed the structures, r²SCAN+rVV10 converged them, and any other method is a single point on those. This sort of step hasn't been checked against measurements on surfaces. RPBE has no dispersion term, so can put a state that dispersion binds, as it does a large adsorbed molecule, far too high. The methods' agreement is therefore also counted without it. A search with twice the effort and another seed led DFT to a highest saddle or a product over 0.1 eV lower in 8 of 28 repeated cases (by up to 1.19 eV), and to another sort of outcome in 3. On bare oxides alone, it found a lower one in 4 of 7. Products in which the halogen has also taken the site of one of the surface's O weren't sought, so the series leave out the few that turned up. "], "members": [{"member": "C", "note": "O* + CF₄ → O–CF₃* + F*. Its own record lists a doubt.", "r²SCAN+rVV10": -0.33, "HSE06-D3(BJ)": -0.21, "rev-vdW-DF2": -0.21, "RPBE": 0.1, "ωB97M-V": -0.29}, {"member": "S", "note": "O* + SF₄ → O–SF₃* + F*. A ligand has all but passed to the surface. Its own record lists a doubt.", "r²SCAN+rVV10": -1.25, "HSE06-D3(BJ)": -1.08, "rev-vdW-DF2": -1.09, "RPBE": -0.21, "ωB97M-V": -1.15}, {"member": "Si", "note": "O* + SiF₄ → O–SiF₃* + F*. The gas is bound as an adduct, by its Si to the surface's O. A ligand has all but passed to the surface. Its own record lists a doubt.", "r²SCAN+rVV10": -2.14, "HSE06-D3(BJ)": -2.08, "rev-vdW-DF2": -1.81, "RPBE": -1.13, "ωB97M-V": -2.08}, {"member": "Ti", "note": "O* + TiF₄ → O–TiF₃* + F*. The gas is bound as an adduct, by its Ti to the surface's O. Its own record lists a doubt.", "r²SCAN+rVV10": -2.79, "HSE06-D3(BJ)": -2.65, "rev-vdW-DF2": -2.34, "RPBE": -1.4, "ωB97M-V": -2.62}], "agreement": {"margin": 0.03, "all methods but RPBE": {"on_each_member's_sign": {"agree": 4, "disagree": 0}, "on_each_pair's_order": {"agree": 6, "disagree": 0}}, "all methods": {"on_each_member's_sign": {"agree": 3, "disagree": 1}, "on_each_pair's_order": {"agree": 6, "disagree": 0}}, "HSE06-D3(BJ) against r²SCAN+rVV10": {"on_each_member's_sign": {"agree": 4, "disagree": 0}, "on_each_pair's_order": {"agree": 6, "disagree": 0}, "mean_difference": 0.123, "mean_absolute_difference_as_percent_of_the_mean_size": 7.5, "mean_absolute_difference_in_changes_between_members_as_percent_of_their_mean_size": 4.2}, "rev-vdW-DF2 against r²SCAN+rVV10": {"on_each_member's_sign": {"agree": 4, "disagree": 0}, "on_each_pair's_order": {"agree": 6, "disagree": 0}, "mean_difference": 0.265, "mean_absolute_difference_as_percent_of_the_mean_size": 16.3, "mean_absolute_difference_in_changes_between_members_as_percent_of_their_mean_size": 14.0}, "ωB97M-V against r²SCAN+rVV10": {"on_each_member's_sign": {"agree": 4, "disagree": 0}, "on_each_pair's_order": {"agree": 6, "disagree": 0}, "mean_difference": 0.0925, "mean_absolute_difference_as_percent_of_the_mean_size": 5.7, "mean_absolute_difference_in_changes_between_members_as_percent_of_their_mean_size": 5.2}, "RPBE against r²SCAN+rVV10": {"on_each_member's_sign": {"agree": 3, "disagree": 1}, "on_each_pair's_order": {"agree": 6, "disagree": 0}, "mean_difference": 0.968, "mean_absolute_difference_as_percent_of_the_mean_size": 59.4, "mean_absolute_difference_in_changes_between_members_as_percent_of_their_mean_size": 35.2}}}, {"quantity": "the reaction energy, in eV", "methods_and_checks": ["A model of a step in thermal atomic layer etching. Materials and reagents are varied systematically, so this pair needn't be a known or workable etch. A star marks what is bound to the surface. Each gas is the one written molecule, though some would condense or form dimers, as those of Al and Ga do strongly. Plane-wave PAW DFT on slabs in the DFT code, with no zero-point terms. A learned potential proposed the structures, r²SCAN+rVV10 converged them, and any other method is a single point on those. This sort of step hasn't been checked against measurements on surfaces. RPBE has no dispersion term, so can put a state that dispersion binds, as it does a large adsorbed molecule, far too high. The methods' agreement is therefore also counted without it. A search with twice the effort and another seed led DFT to a highest saddle or a product over 0.1 eV lower in 8 of 28 repeated cases (by up to 1.19 eV), and to another sort of outcome in 3. On bare oxides alone, it found a lower one in 4 of 7. Products in which the halogen has also taken the site of one of the surface's O weren't sought, so the series leave out the few that turned up. "], "members": [{"member": "C", "note": "O* + CF₄ → O–CF₃* + F*. It's to the lowest product that was found, and not the path's own. In that product the ligand is mainly on another metal atom than the reacting one. Its own record lists a doubt.", "r²SCAN+rVV10": -2.79, "HSE06-D3(BJ)": -2.67, "rev-vdW-DF2": -2.65, "RPBE": -2.01, "ωB97M-V": -2.85}, {"member": "S", "note": "No reliable value was found."}, {"member": "Si", "note": "O* + SiF₄ → O–SiF₃* + F*. It's to the lowest product that was found, and not the path's own. In that product the ligand is mainly on another metal atom than the reacting one. Its own record lists a doubt.", "r²SCAN+rVV10": -2.74, "HSE06-D3(BJ)": -2.64, "rev-vdW-DF2": -2.42, "RPBE": -1.59, "ωB97M-V": -2.68}, {"member": "Ti", "note": "O* + TiF₄ → O–TiF₃* + F*. It's to the lowest product that was found, and not the path's own. In that product the ligand is mainly on another metal atom than the reacting one. Its own record lists a doubt.", "r²SCAN+rVV10": -3.48, "HSE06-D3(BJ)": -3.38, "rev-vdW-DF2": -3.03, "RPBE": -2.11, "ωB97M-V": -3.36}], "agreement": {"margin": 0.03, "all methods but RPBE": {"on_each_member's_sign": {"agree": 3, "disagree": 0}, "on_each_pair's_order": {"agree": 2, "disagree": 0, "too_close_to_tell": 1}}, "all methods": {"on_each_member's_sign": {"agree": 3, "disagree": 0}, "on_each_pair's_order": {"agree": 2, "disagree": 0, "too_close_to_tell": 1}}, "HSE06-D3(BJ) against r²SCAN+rVV10": {"on_each_member's_sign": {"agree": 3, "disagree": 0}, "on_each_pair's_order": {"agree": 2, "disagree": 0, "too_close_to_tell": 1}, "mean_difference": 0.107, "mean_absolute_difference_as_percent_of_the_mean_size": 3.6, "mean_absolute_difference_in_changes_between_members_as_percent_of_their_mean_size": 2.7}, "rev-vdW-DF2 against r²SCAN+rVV10": {"on_each_member's_sign": {"agree": 3, "disagree": 0}, "on_each_pair's_order": {"agree": 3, "disagree": 0}, "mean_difference": 0.303, "mean_absolute_difference_as_percent_of_the_mean_size": 10.1, "mean_absolute_difference_in_changes_between_members_as_percent_of_their_mean_size": 41.9}, "ωB97M-V against r²SCAN+rVV10": {"on_each_member's_sign": {"agree": 3, "disagree": 0}, "on_each_pair's_order": {"agree": 3, "disagree": 0}, "mean_difference": 0.04, "mean_absolute_difference_as_percent_of_the_mean_size": 2.7, "mean_absolute_difference_in_changes_between_members_as_percent_of_their_mean_size": 24.3}, "RPBE against r²SCAN+rVV10": {"on_each_member's_sign": {"agree": 3, "disagree": 0}, "on_each_pair's_order": {"agree": 3, "disagree": 0}, "mean_difference": 1.1, "mean_absolute_difference_as_percent_of_the_mean_size": 36.6, "mean_absolute_difference_in_changes_between_members_as_percent_of_their_mean_size": 79.7}}}]}